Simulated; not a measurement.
{"series": "H at the Σ7 (321)[-111] symmetric tilt boundary of fcc metals", "what_changes": "the host", "about": "These values are gathered from the members' own records, and the series may have further members that aren't given here. A pair of members is compared in the methods that have both. The methods disagree on it if two put it in opposite orders, each by more than any stated margin, and it's otherwise too close to tell if one is within that margin. Signs are counted likewise. A percentage is null where the mean size is within the margin. Agreement between methods doesn't show that they're right.", "quantities": [{"quantity": "segregation energy, in eV: the guest's lowest form at the boundary less its lowest in the bulk, so negative where it's bound", "methods_and_checks": ["r²SCAN relaxations, from a learned potential's search, with the other methods as single points on those structures, scaled to their own lattices. They're at 0 K, with one guest in a small periodic cell. In our tests on 14 cases in metals, twice the area moved the lowest segregation energy by 0.04 eV on average (6% of the mean size, and at most 0.20 eV), and the change in the work of separation by 0.05 eV on average (5% of the mean size, and at most 0.39 eV). Harder searches on other potentials found a form over 0.05 eV lower, in the bulk or at the boundary, in none of 40 random cases, and on the faces in 1 of 40. This sort missed its lab check, of segregation energies in metals. Differences between guests' enthalpies in one metal were off by 0.43 eV, or 139% of their measured size. The median of three of our higher-energy boundaries stood for a polycrystal. Ours is the lowest site's energy at 0 K, while a measurement is made hot, and averages over many sites."], "members": [{"member": "Cu", "r²SCAN": -0.16, "PBEsol": -0.15, "RPBE": -0.12}, {"member": "Rh", "r²SCAN": -0.27, "PBEsol": -0.26, "RPBE": -0.22}, {"member": "Ir", "r²SCAN": -0.75, "PBEsol": -0.71, "RPBE": -0.68}], "agreement": {"margin": 0.05, "all methods": {"on_each_member's_sign": {"agree": 3, "disagree": 0}, "on_each_pair's_order": {"agree": 3, "disagree": 0}}, "PBEsol against r²SCAN": {"on_each_member's_sign": {"agree": 3, "disagree": 0}, "on_each_pair's_order": {"agree": 3, "disagree": 0}, "mean_difference": 0.02, "mean_absolute_difference_as_percent_of_the_mean_size": 5.1, "mean_absolute_difference_in_changes_between_members_as_percent_of_their_mean_size": 5.1}, "RPBE against r²SCAN": {"on_each_member's_sign": {"agree": 3, "disagree": 0}, "on_each_pair's_order": {"agree": 3, "disagree": 0}, "mean_difference": 0.0533, "mean_absolute_difference_as_percent_of_the_mean_size": 13.6, "mean_absolute_difference_in_changes_between_members_as_percent_of_their_mean_size": 5.1}}}, {"quantity": "change in the ideal work of separation, in eV for each guest, when the boundary is parted into two free faces, with the guest in its lowest form on or just under either face", "methods_and_checks": ["r²SCAN relaxations, from a learned potential's search, with the other methods as single points on those structures, scaled to their own lattices. They're at 0 K, with one guest in a small periodic cell. In our tests on 14 cases in metals, twice the area moved the lowest segregation energy by 0.04 eV on average (6% of the mean size, and at most 0.20 eV), and the change in the work of separation by 0.05 eV on average (5% of the mean size, and at most 0.39 eV). Harder searches on other potentials found a form over 0.05 eV lower, in the bulk or at the boundary, in none of 40 random cases, and on the faces in 1 of 40. This sort passed its lab check, of the sign of a guest's effect on cohesion in metals. Most of those measurements are loose, and the size of the change is unchecked."], "members": [{"member": "Cu", "r²SCAN": -0.59, "PBEsol": -0.51, "RPBE": -0.51}, {"member": "Rh", "note": "In r²SCAN, on the faces, the cell without the guest is magnetic, which may be an artefact.", "r²SCAN": -0.65, "PBEsol": -0.6, "RPBE": -0.61}, {"member": "Ir", "r²SCAN": -1.16, "PBEsol": -1.05, "RPBE": -1.05}], "agreement": {"margin": 0.05, "all methods": {"on_each_member's_sign": {"agree": 3, "disagree": 0}, "on_each_pair's_order": {"agree": 3, "disagree": 0}}, "PBEsol against r²SCAN": {"on_each_member's_sign": {"agree": 3, "disagree": 0}, "on_each_pair's_order": {"agree": 3, "disagree": 0}, "mean_difference": 0.08, "mean_absolute_difference_as_percent_of_the_mean_size": 10.0, "mean_absolute_difference_in_changes_between_members_as_percent_of_their_mean_size": 10.5}, "RPBE against r²SCAN": {"on_each_member's_sign": {"agree": 3, "disagree": 0}, "on_each_pair's_order": {"agree": 3, "disagree": 0}, "mean_difference": 0.0767, "mean_absolute_difference_as_percent_of_the_mean_size": 9.6, "mean_absolute_difference_in_changes_between_members_as_percent_of_their_mean_size": 12.3}}}]}